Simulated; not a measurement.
{"material": "P2₁/m HfSe₃(001) on P2₁/c SrNb₂O₆(010)", "family": "junctions of semiconductors and insulators", "design": {"substrate": "SrNb2O6", "film": "HfSe3", "fit": 1}, "method": "One abrupt interface between two stoichiometric slabs in vacuum, at 0 K, with the film strained to the substrate. Indices are on the axes of each space group's standard setting. Each crystal was relaxed beforehand in r²SCAN+rVV10 in VASP. The learned potential PET-MAD ranked its faces and endings, and with D3 chose the arrangement, and but for magnetic metals and some other magnets set the film's thinning and inner displacements and each slab's far face, which DFT holds as they are. r²SCAN+rVV10 in our DFT code (PAW, 480 eV, dipole correction) relaxed up to 6 Å on each side of the interface, and the same atoms of each slab alone, for up to three pairs of endings. The values are those of the pair with the highest work of separation less the cost of its two cuts, which is the potential's less what the bare slabs gain in DFT. Band edges are those of the unstrained bulk crystals in HSE06, plus any spin–orbit shift from r²SCAN in VASP, lined up by the atoms' potentials in each slab's middle, and followed to the interface along any field there.", "check_against_measurements": {"summary": "The valence offsets were compared with published measurements on 103 pairs, whatever face was measured, and the conduction offsets on 40, many of them derived from measured gaps. They were 0.91 and 0.93 eV off (root mean square). Half of the valence offsets were within 0.38 eV, but 19 missed by over 1 eV, and the worst by 3.9 eV. Sorted afterwards, those with a face that is said to be made neutral by a partly filled plane, or with a warning of a field, did no better than predicting no change, and those with a gap of over 6 eV were about 1.2 eV off. The work and the dipole are unchecked. About a fifth of the library was added after this comparison: most of its magnets, ordered alloys and semimetals, every crystal of over 24 atoms, and those with Pr, Nd or a noble gas.", "properties": {"valence offset": {"bar": "missed, with a mean error in a change of 0.92 eV, against a bar of 0.35 and 1.76 for predicting no change", "least_change_taken_as_resolved": "0.95 eV"}, "conduction offset": {"bar": "missed, with a mean error in a change of 0.70 eV, against a bar of 0.35 and 1.42 for predicting no change", "least_change_taken_as_resolved": "0.95 eV"}}}, "warnings": ["Only those faces of SrNb₂O₆ that have small cells were tried, so it may have one of lower energy.", "Nothing tests how far the two crystals would react in time, or whether this interface could be grown. Other faces, endings or oxygen contents can give very different values."], "substrate": {"formula": "SrNb2O6", "space_group": "P2_1/c", "lattice_lengths_A": [7.688, 5.586, 11.003], "face": "(010)", "cells_in_the_ending": 1, "outer_planes_before_relaxing": "O₂, O₃ at 0.4 Å, SrNb₂O at 1.0 Å, SrNb₂O at 1.4 Å", "on_the_relaxed_bare_face": "each element's outermost atom lies at a depth of 0.0 Å for O, 1.0 Å for Nb and 1.2 Å for Sr", "hse06_gap_eV": 4.51, "r2scan_rvv10_gap_without_spin_orbit_coupling_eV": 3.51, "spin_orbit_coupling_included": true, "bare_ionisation_energy_eV": 7.72, "bare_electron_affinity_eV": 3.21}, "film": {"formula": "HfSe3", "space_group": "P2_1/m", "lattice_lengths_A": [5.377, 3.723, 9.495], "face": "(001)", "cells_in_the_ending": 1, "outer_planes_before_relaxing": "Se₂, Hf at 1.6 Å, Se at 2.6 Å", "on_the_relaxed_bare_face": "each element's outermost atom lies at a depth of 0.0 Å for Se and 1.6 Å for Hf", "note": "The lattice lengths are the unstrained crystal's, and the bare levels the strained film's.", "hse06_gap_eV": 0.83, "r2scan_rvv10_gap_without_spin_orbit_coupling_eV": 0.45, "spin_orbit_coupling_included": true, "bare_ionisation_energy_eV": 5.73, "bare_electron_affinity_eV": 4.91}, "fit": "4 cells of HfSe₃(001) on 1 of SrNb₂O₆(010), with [010] along [100], in 84.6 Å² and 222 atoms; the film is strained by +3.4% and +2.2% in the plane and −1.2% along its normal", "values": {"valence_offset_eV": 1.89, "conduction_offset_eV": -1.79, "work_of_separation_J_per_m2": 0.35, "shortest_distance_across_A": 3.09, "interface_dipole_eV": -0.09, "alignment": "straddling (type I), with the lower conduction edge in HfSe₃ and the higher valence edge in HfSe₃"}, "standard_errors": {}, "definitions": {"valence_offset_eV": "The film's valence edge less the substrate's.", "conduction_offset_eV": "The film's conduction edge less the substrate's.", "work_of_separation_J_per_m2": "The energy to part the interface into two relaxed slabs, with the film still strained.", "shortest_distance_across_A": "The shortest distance between an atom of the substrate and one of the film.", "interface_dipole_eV": "How far joining raises the film's levels against the substrate's, from where a common vacuum level puts them."}, "search": ["the learned potential PET-MAD, with D3's dispersion, relaxed 32 placings, and has a work of separation of 0.39 J/m² for this one", "SrNb₂O₆ ends, before relaxing and in one cell of its face, in O₂, O₃ at 0.4 Å, SrNb₂O at 1.0 Å, SrNb₂O at 1.4 Å", "HfSe₃ ends, before relaxing and in one cell of its face, in Se₂, Hf at 1.6 Å, Se at 2.6 Å"], "other_endings": [], "bonding": "shortest distance across 3.09 Å (Se–O, the film's atom first); contacts within 1.17 times their covalent radii and 0.7 Å of both atoms' shortest: Se–Sr 3.5 per nm² at 3.52–3.65 Å", "structure": {"cell_A": [[7.688, 0.0, 0.0], [0.068, 11.002, 0.0], [0.0, 0.0, 60.48]], "symbols": "O O O O O Sr Nb O Nb Nb O Nb Sr O O O O O O O O O O Sr Nb O Nb Nb O Nb Sr O O O O O O O O O O Sr Nb O Nb Nb O Nb Sr O O O O O O O O O O Sr Nb O Nb Nb O Nb Sr O O O O O O O O O O Sr Nb O Nb Nb O Nb Sr O O O O O O O O O O Sr Nb O Nb Nb O Nb Sr O O O O O O O O O O Sr Nb O Nb Nb O Nb Sr O O O O O Se Se Hf Se Se Hf Se Se Se Se Hf Se Se Hf Se Se Se Se Hf Se Se Hf Se Se Se Se Hf Se Se Hf Se Se Se Se Hf Se Se Hf Se Se Se Se Hf Se Se Hf Se Se Se Se Hf Se Se Hf Se Se Se Se Hf Se Se Hf Se Se Se Se Hf Se Se Hf Se Se Se Se Hf Se Se Hf Se Se Se Se Hf Se Se Hf Se Se Se Se Hf Se Se Hf Se Se", "substrate_atoms": 126, "positions_from_the_learned_potential_A": [[3.73, 0.2, 7.25], [0.1, 0.2, 7.24], [5.83, 9.2, 7.59], [3.61, 3.3, 7.68], [0.25, 3.3, 7.69], [5.8, 6.05, 8.47], [4.01, 9.54, 8.24], [5.77, 1.58, 8.57], [7.74, 9.54, 8.25], [0.03, 1.71, 8.46], [1.99, 9.26, 8.13], [3.83, 1.71, 8.46], [1.95, 4.87, 8.71], [7.53, 7.68, 9.03], [4.09, 7.69, 9.04], [1.93, 1.41, 9.05], [7.54, 10.48, 9.77], [4.18, 10.47, 9.77], [4.13, 5.15, 9.93], [7.46, 5.14, 9.94], [1.95, 6.83, 10.43], [4.1, 2.29, 10.46], [7.47, 2.27, 10.47], [2.0, 10.73, 11.02], [3.75, 7.1, 10.96], [1.95, 3.94, 11.05], [7.73, 7.11, 10.98], [0.08, 3.9, 11.35], [5.8, 7.09, 11.14], [4.01, 3.91, 11.38], [5.78, 0.52, 11.35], [0.44, 8.68, 11.94], [3.5, 8.67, 11.96], [5.8, 4.04, 11.97], [0.26, 5.81, 12.39], [3.66, 5.8, 12.39], [3.59, 0.29, 12.76], [0.27, 0.29, 12.76], [5.84, 9.58, 13.19], [3.47, 3.17, 13.2], [0.4, 3.18, 13.23], [5.8, 5.93, 13.78], [4.08, 9.43, 13.79], [5.76, 1.62, 13.8], [0.15, 9.42, 13.83], [7.61, 1.59, 14.14], [1.99, 9.39, 14.17], [3.68, 1.57, 14.18], [1.95, 5.08, 14.18], [7.36, 7.82, 14.74], [4.29, 7.83, 14.77], [1.91, 1.42, 14.78], [7.49, 10.72, 15.2], [4.17, 10.72, 15.21], [4.14, 5.22, 15.55], [7.46, 5.21, 15.55], [1.95, 6.92, 15.98], [4.26, 2.33, 15.99], [7.33, 2.32, 16.02], [1.99, 10.58, 16.58], [3.71, 7.07, 16.58], [1.96, 3.88, 16.59], [7.64, 7.09, 16.62], [0.11, 3.91, 16.93], [5.8, 7.12, 16.96], [4.04, 3.93, 16.97], [5.77, 0.42, 16.97], [0.43, 8.68, 17.53], [3.5, 8.67, 17.56], [5.81, 4.08, 17.57], [0.3, 5.79, 18.0], [3.62, 5.79, 18.0], [3.59, 0.29, 18.34], [0.27, 0.29, 18.35], [5.84, 9.58, 18.77], [3.47, 3.17, 18.78], [0.4, 3.18, 18.81], [5.8, 5.93, 19.37], [4.08, 9.43, 19.38], [5.76, 1.62, 19.38], [0.15, 9.42, 19.42], [7.61, 1.59, 19.72], [1.99, 9.39, 19.75], [3.68, 1.57, 19.76], [1.95, 5.08, 19.77], [7.36, 7.82, 20.32], [4.29, 7.83, 20.35], [1.91, 1.42, 20.36], [7.49, 10.72, 20.79], [4.17, 10.72, 20.8], [4.1, 5.21, 21.16], [7.49, 5.2, 21.16], [1.95, 6.95, 21.58], [4.26, 2.35, 21.58], [7.32, 2.34, 21.6], [1.98, 10.47, 22.17], [3.74, 7.07, 22.18], [1.96, 3.91, 22.36], [7.66, 7.09, 22.21], [0.06, 3.9, 22.57], [5.81, 7.06, 22.54], [4.02, 3.91, 22.6], [5.76, 0.28, 22.51], [0.3, 8.73, 23.07], [3.66, 8.72, 23.08], [5.81, 4.17, 23.14], [0.32, 5.86, 23.63], [3.62, 5.85, 23.64], [3.58, 0.52, 23.73], [0.23, 0.52, 23.74], [5.83, 9.62, 24.48], [3.64, 3.32, 24.5], [0.25, 3.33, 24.51], [5.81, 6.06, 24.9], [3.94, 9.29, 25.05], [5.77, 1.73, 25.33], [7.73, 9.29, 25.05], [0.02, 1.47, 25.24], [1.99, 9.42, 24.97], [3.75, 1.46, 25.25], [1.96, 4.98, 25.19], [7.49, 7.72, 25.86], [4.17, 7.72, 25.87], [1.92, 1.74, 25.86], [7.66, 10.81, 26.27], [4.02, 10.81, 26.26], [0.01, 0.26, 53.23], [0.06, 3.42, 53.24], [1.98, 4.59, 51.65], [1.96, 1.84, 50.69], [0.06, 4.59, 49.72], [0.04, 1.83, 48.76], [1.96, 3.0, 47.18], [1.96, 0.67, 47.16], [0.04, 4.49, 43.94], [0.06, 2.16, 43.93], [1.97, 3.32, 42.34], [1.95, 0.57, 41.39], [0.05, 3.32, 40.41], [0.03, 0.57, 39.46], [1.95, 1.74, 37.87], [1.99, 4.91, 37.86], [0.03, 3.24, 34.63], [0.05, 0.9, 34.63], [1.96, 2.06, 33.04], [1.98, 4.82, 32.05], [0.04, 2.09, 31.11], [0.05, 4.83, 30.13], [1.93, 0.52, 28.71], [2.0, 3.68, 28.48], [0.05, 5.77, 53.23], [0.1, 8.92, 53.24], [2.01, 10.09, 51.65], [2.0, 7.34, 50.69], [0.09, 10.09, 49.72], [0.07, 7.33, 48.76], [2.0, 8.5, 47.18], [2.0, 6.17, 47.16], [0.08, 10.0, 43.94], [0.09, 7.66, 43.93], [2.01, 8.83, 42.34], [1.99, 6.07, 41.39], [0.08, 8.83, 40.41], [0.07, 6.07, 39.46], [1.99, 7.24, 37.87], [2.02, 10.41, 37.86], [0.07, 8.74, 34.63], [0.08, 6.4, 34.63], [2.0, 7.57, 33.04], [2.01, 10.3, 32.11], [0.07, 7.56, 31.1], [0.08, 10.31, 30.17], [1.97, 6.04, 28.54], [2.02, 9.19, 28.53], [3.86, 0.26, 53.23], [3.91, 3.42, 53.24], [5.82, 4.59, 51.65], [5.81, 1.84, 50.69], [3.9, 4.59, 49.72], [3.88, 1.83, 48.76], [5.81, 3.0, 47.18], [5.81, 0.67, 47.16], [3.89, 4.49, 43.94], [3.9, 2.16, 43.93], [5.82, 3.32, 42.34], [5.8, 0.57, 41.39], [3.89, 3.32, 40.41], [3.88, 0.57, 39.46], [5.8, 1.74, 37.87], [5.83, 4.91, 37.86], [3.88, 3.24, 34.63], [3.89, 0.9, 34.63], [5.81, 2.06, 33.04], [5.83, 4.82, 32.06], [3.88, 2.09, 31.11], [3.91, 4.83, 30.13], [5.77, 0.53, 28.7], [5.84, 3.65, 28.51], [3.89, 5.77, 53.23], [3.94, 8.92, 53.24], [5.86, 10.09, 51.65], [5.84, 7.34, 50.69], [3.93, 10.09, 49.72], [3.92, 7.33, 48.76], [5.84, 8.5, 47.18], [5.84, 6.17, 47.16], [3.92, 10.0, 43.94], [3.93, 7.66, 43.93], [5.85, 8.83, 42.34], [5.83, 6.07, 41.39], [3.93, 8.83, 40.41], [3.91, 6.07, 39.46], [5.83, 7.24, 37.87], [5.87, 10.41, 37.86], [3.91, 8.74, 34.63], [3.93, 6.4, 34.63], [5.84, 7.57, 33.04], [5.85, 10.31, 32.11], [3.92, 7.56, 31.1], [3.93, 10.31, 30.17], [5.81, 6.01, 28.49], [5.86, 9.2, 28.54]], "relaxed_positions_A": [[3.73, 0.2, 7.25], [0.1, 0.2, 7.24], [5.83, 9.2, 7.59], [3.61, 3.3, 7.68], [0.25, 3.3, 7.69], [5.8, 6.05, 8.47], [4.01, 9.54, 8.24], [5.77, 1.58, 8.57], [7.74, 9.54, 8.25], [0.03, 1.71, 8.46], [1.99, 9.26, 8.13], [3.83, 1.71, 8.46], [1.95, 4.87, 8.71], [7.53, 7.68, 9.03], [4.09, 7.69, 9.04], [1.93, 1.41, 9.05], [7.54, 10.48, 9.77], [4.18, 10.47, 9.77], [4.13, 5.15, 9.93], [7.46, 5.14, 9.94], [1.95, 6.83, 10.43], [4.1, 2.29, 10.46], [7.47, 2.27, 10.47], [2.0, 10.73, 11.02], [3.75, 7.1, 10.96], [1.95, 3.94, 11.05], [7.73, 7.11, 10.98], [0.08, 3.9, 11.35], [5.8, 7.09, 11.14], [4.01, 3.91, 11.38], [5.78, 0.52, 11.35], [0.44, 8.68, 11.94], [3.5, 8.67, 11.96], [5.8, 4.04, 11.97], [0.26, 5.81, 12.39], [3.66, 5.8, 12.39], [3.59, 0.29, 12.76], [0.27, 0.29, 12.76], [5.84, 9.58, 13.19], [3.47, 3.17, 13.2], [0.4, 3.18, 13.23], [5.8, 5.93, 13.78], [4.08, 9.43, 13.79], [5.76, 1.62, 13.8], [0.15, 9.42, 13.83], [7.61, 1.59, 14.14], [1.99, 9.39, 14.17], [3.68, 1.57, 14.18], [1.95, 5.08, 14.18], [7.36, 7.82, 14.74], [4.29, 7.83, 14.77], [1.91, 1.42, 14.78], [7.49, 10.72, 15.2], [4.17, 10.72, 15.21], [4.14, 5.22, 15.55], [7.46, 5.21, 15.55], [1.95, 6.92, 15.98], [4.26, 2.33, 15.99], [7.33, 2.32, 16.02], [1.99, 10.58, 16.58], [3.71, 7.07, 16.58], [1.96, 3.88, 16.59], [7.64, 7.09, 16.62], [0.11, 3.91, 16.93], [5.8, 7.12, 16.96], [4.04, 3.93, 16.97], [5.77, 0.42, 16.97], [0.43, 8.68, 17.53], [3.5, 8.67, 17.56], [5.81, 4.08, 17.57], [0.3, 5.79, 18.0], [3.62, 5.79, 18.0], [3.59, 0.29, 18.34], [0.27, 0.29, 18.35], [5.84, 9.58, 18.77], [3.47, 3.17, 18.78], [0.4, 3.18, 18.81], [5.8, 5.93, 19.37], [4.08, 9.43, 19.38], [5.76, 1.62, 19.38], [0.15, 9.42, 19.42], [7.61, 1.59, 19.72], [1.99, 9.39, 19.75], [3.68, 1.57, 19.76], [1.95, 5.08, 19.77], [7.36, 7.82, 20.32], [4.29, 7.83, 20.35], [1.91, 1.42, 20.36], [7.49, 10.72, 20.79], [4.17, 10.72, 20.8], [4.11, 5.22, 21.16], [7.49, 5.21, 21.17], [1.95, 6.97, 21.59], [4.26, 2.35, 21.58], [7.31, 2.34, 21.6], [1.98, 10.49, 22.18], [3.75, 7.08, 22.16], [1.96, 3.88, 22.33], [7.67, 7.09, 22.19], [0.06, 3.9, 22.57], [5.8, 7.07, 22.54], [4.02, 3.91, 22.6], [5.76, 0.31, 22.51], [0.31, 8.73, 23.07], [3.65, 8.72, 23.08], [5.81, 4.16, 23.14], [0.31, 5.84, 23.62], [3.62, 5.84, 23.63], [3.59, 0.51, 23.75], [0.22, 0.51, 23.76], [5.83, 9.6, 24.47], [3.62, 3.31, 24.49], [0.26, 3.31, 24.5], [5.81, 6.08, 24.89], [3.94, 9.29, 25.04], [5.77, 1.73, 25.35], [7.74, 9.29, 25.04], [0.03, 1.47, 25.26], [1.99, 9.45, 24.96], [3.75, 1.46, 25.27], [1.96, 5.01, 25.19], [7.51, 7.71, 25.83], [4.15, 7.71, 25.85], [1.92, 1.74, 25.89], [7.66, 10.8, 26.28], [4.03, 10.8, 26.28], [0.01, 0.28, 53.24], [0.06, 3.43, 53.25], [1.97, 4.6, 51.67], [1.96, 1.85, 50.71], [0.05, 4.6, 49.74], [0.04, 1.84, 48.78], [1.96, 3.01, 47.19], [1.96, 0.68, 47.18], [0.04, 4.5, 43.95], [0.05, 2.17, 43.95], [1.97, 3.33, 42.36], [1.95, 0.58, 41.4], [0.05, 3.33, 40.43], [0.03, 0.58, 39.48], [1.95, 1.75, 37.89], [1.98, 4.92, 37.87], [0.03, 3.25, 34.65], [0.04, 0.91, 34.65], [1.96, 2.07, 33.06], [1.98, 4.83, 32.07], [0.04, 2.09, 31.13], [0.05, 4.83, 30.15], [1.94, 0.52, 28.73], [1.98, 3.66, 28.52], [0.04, 5.78, 53.24], [0.09, 8.93, 53.25], [2.01, 10.1, 51.67], [1.99, 7.35, 50.71], [0.09, 10.1, 49.74], [0.07, 7.34, 48.78], [1.99, 8.51, 47.19], [1.99, 6.18, 47.18], [0.07, 10.01, 43.95], [0.09, 7.67, 43.95], [2.0, 8.84, 42.36], [1.98, 6.08, 41.4], [0.08, 8.84, 40.43], [0.06, 6.08, 39.48], [1.98, 7.25, 37.89], [2.02, 10.42, 37.87], [0.06, 8.75, 34.65], [0.08, 6.41, 34.65], [1.99, 7.58, 33.06], [2.01, 10.31, 32.14], [0.07, 7.56, 31.12], [0.09, 10.31, 30.19], [1.98, 6.04, 28.55], [2.01, 9.19, 28.55], [3.85, 0.28, 53.24], [3.9, 3.43, 53.25], [5.82, 4.6, 51.67], [5.8, 1.85, 50.71], [3.9, 4.6, 49.74], [3.88, 1.84, 48.78], [5.8, 3.01, 47.19], [5.8, 0.68, 47.18], [3.88, 4.5, 43.95], [3.9, 2.17, 43.95], [5.81, 3.33, 42.36], [5.79, 0.58, 41.4], [3.89, 3.33, 40.43], [3.87, 0.58, 39.48], [5.79, 1.75, 37.89], [5.83, 4.92, 37.87], [3.88, 3.25, 34.65], [3.89, 0.91, 34.65], [5.8, 2.07, 33.06], [5.82, 4.83, 32.08], [3.88, 2.09, 31.13], [3.91, 4.83, 30.15], [5.78, 0.53, 28.72], [5.83, 3.65, 28.52], [3.89, 5.78, 53.24], [3.94, 8.93, 53.25], [5.85, 10.1, 51.67], [5.84, 7.35, 50.71], [3.93, 10.1, 49.74], [3.91, 7.34, 48.78], [5.84, 8.51, 47.19], [5.84, 6.18, 47.18], [3.92, 10.01, 43.95], [3.93, 7.67, 43.95], [5.85, 8.84, 42.36], [5.83, 6.08, 41.4], [3.92, 8.84, 40.43], [3.91, 6.08, 39.48], [5.83, 7.25, 37.89], [5.86, 10.42, 37.87], [3.91, 8.75, 34.65], [3.92, 6.41, 34.65], [5.84, 7.58, 33.06], [5.85, 10.32, 32.14], [3.92, 7.56, 31.12], [3.93, 10.31, 30.19], [5.82, 6.03, 28.54], [5.86, 9.2, 28.57]], "largest_force_eV_per_A": 0.024}, "run_times": ["structure search with the learned potential PET-MAD and D3 (222 atoms): 420 s on 16 vCPUs (AMD EPYC).", "r²SCAN+rVV10 potentials and edges of a bulk crystal in our DFT code, 2 runs (8 to 36 atoms): 6 to 17 s each on 16 vCPUs (AMD EPYC).", "HSE06 band edges of a bulk crystal in our DFT code (36 atoms): 12 s on 60 vCPUs (AMD EPYC).", "HSE06 band edges of a bulk crystal in our DFT code (8 atoms): 15 s on 16 vCPUs (AMD EPYC).", "r²SCAN+rVV10 relaxation of a slab in our DFT code, 3 runs (96 to 222 atoms): 132 to 892 s each on 16 vCPUs (Intel Xeon).", "r²SCAN+rVV10 single point of a slab in our DFT code, 3 runs (96 to 222 atoms): 62 to 1,787 s each on 16 vCPUs (AMD EPYC, Intel Xeon)."]}